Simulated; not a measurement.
{"material": "amorphous Al₄₀Y₃₇Si₂₃ oxide", "family": "silicate, aluminate and oxynitride glasses", "design": {"Al": 40, "Mg": 0, "Sr": 0, "La": 0, "Y": 37, "Sc": 0, "Ta": 0, "Ti": 0, "nitrogen": 0}, "nominal_atomic_percent": {"Al": 15.3, "Y": 14.15, "Si": 8.79, "O": 61.76}, "method": "One small cell of this glass, which a learned potential quenched from the melt. r²SCAN in the DFT code relaxed the atoms without spin, in a cell whose volume the potential had set, and HSE06 was run on the result. A gap lies between a cell's highest filled and lowest empty levels at Γ, so tail and defect states count. The formation energy is from the elements' crystals and O₂ and N₂ molecules, with no correction. The quench is many orders of magnitude faster than any real melt's, and the glass has no hydrogen or pores, so a deposited film may be denser or lighter. This composition may crystallise or unmix when it is really melted.", "check_against_measurements": "None of these values has been checked against measurements.", "atoms_in_the_cell": {"Al": 12, "O": 50, "Si": 7, "Y": 12}, "shows_crystalline_order": false, "formation_energy_ev_per_atom": -3.358, "r2scan_gap_ev": 4.574, "hse06_gap_ev": 5.643, "relaxation": {"converged": true, "steps": 6, "energy_change_ev": -0.111, "largest_force_left_ev_per_angstrom": 0.029}, "structure_from_the_learned_potential": {"cubic_cell_side_angstrom": 10.171, "positions_angstrom": {"Al": [[2.517, 3.554, 8.568], [9.905, 4.7, 9.863], [9.645, 7.829, 0.074], [1.197, 2.476, 0.716], [9.153, 6.097, 7.597], [1.952, 0.263, 5.883], [7.742, 2.535, 1.323], [9.288, 0.569, 9.82], [4.656, 8.658, 0.699], [5.19, 0.004, 7.838], [6.011, 8.164, 3.627], [0.853, 7.347, 5.24]], "O": [[6.372, 5.224, 9.103], [0.704, 5.028, 1.229], [10.023, 6.83, 3.822], [6.023, 8.873, 7.054], [0.412, 2.417, 2.312], [3.468, 4.116, 4.549], [3.277, 2.058, 8.999], [8.076, 2.81, 6.138], [9.815, 7.319, 6.532], [7.79, 8.391, 3.806], [8.483, 4.032, 0.577], [9.219, 4.392, 7.951], [1.091, 8.325, 0.413], [2.745, 3.066, 1.382], [5.801, 8.069, 1.874], [8.459, 0.918, 1.168], [0.88, 9.622, 2.722], [3.173, 9.547, 1.144], [1.886, 8.759, 5.34], [0.928, 3.421, 9.377], [6.33, 2.564, 0.293], [0.743, 1.324, 4.917], [2.624, 7.705, 8.25], [2.189, 6.216, 5.631], [8.036, 0.339, 5.452], [5.878, 1.899, 4.824], [7.711, 5.779, 3.151], [6.228, 1.381, 7.324], [8.957, 9.087, 9.211], [4.7, 6.476, 7.557], [2.526, 7.366, 2.423], [8.672, 7.378, 1.466], [5.007, 9.881, 9.606], [1.006, 0.53, 7.36], [3.584, 9.977, 7.138], [4.375, 7.033, 0.008], [6.094, 4.512, 6.575], [0.902, 4.096, 4.595], [9.658, 6.388, 9.276], [7.992, 2.817, 3.036], [2.053, 3.795, 6.887], [7.494, 6.682, 7.313], [8.797, 1.638, 8.545], [0.818, 0.892, 0.052], [3.077, 5.113, 9.23], [4.361, 1.456, 2.798], [5.02, 4.997, 2.142], [5.345, 6.854, 4.599], [5.103, 9.5, 4.328], [3.313, 1.109, 5.029]], "Si": [[6.18, 5.754, 7.573], [3.608, 6.592, 8.792], [4.719, 0.887, 4.243], [8.613, 7.185, 3.099], [1.857, 8.715, 1.828], [2.199, 4.613, 5.457], [7.085, 1.583, 5.893]], "Y": [[9.373, 0.753, 3.362], [9.601, 4.375, 2.931], [2.942, 5.449, 1.465], [2.226, 9.865, 8.952], [10.134, 2.443, 6.897], [3.966, 8.019, 5.985], [7.253, 3.174, 8.427], [6.545, 5.927, 1.032], [5.688, 4.7, 4.282], [2.261, 2.389, 3.549], [8.146, 8.904, 7.024], [4.426, 1.717, 0.643]]}}, "structure_relaxed_by_dft": {"cubic_cell_side_angstrom": 10.171, "positions_angstrom": {"Al": [[2.52, 3.552, 8.549], [9.921, 4.701, 9.855], [9.658, 7.836, 0.084], [1.184, 2.471, 0.717], [9.157, 6.104, 7.604], [1.961, 0.275, 5.887], [7.733, 2.536, 1.315], [9.279, 0.58, 9.837], [4.62, 8.669, 0.713], [5.166, 0.004, 7.836], [5.996, 8.157, 3.621], [0.859, 7.359, 5.237]], "O": [[6.402, 5.229, 9.109], [0.71, 5.04, 1.219], [10.001, 6.829, 3.842], [5.997, 8.855, 7.083], [0.398, 2.411, 2.315], [3.51, 4.136, 4.554], [3.321, 2.075, 8.969], [8.063, 2.8, 6.139], [9.837, 7.321, 6.546], [7.767, 8.386, 3.811], [8.508, 4.017, 0.573], [9.225, 4.397, 7.939], [1.123, 8.297, 0.4], [2.738, 3.052, 1.375], [5.788, 8.067, 1.864], [8.464, 0.927, 1.191], [0.82, 9.569, 2.71], [3.155, 9.561, 1.204], [1.879, 8.773, 5.338], [0.938, 3.413, 9.367], [6.343, 2.539, 0.246], [0.744, 1.336, 4.923], [2.637, 7.707, 8.206], [2.197, 6.225, 5.625], [8.07, 0.319, 5.505], [5.904, 1.828, 4.838], [7.692, 5.792, 3.127], [6.258, 1.346, 7.354], [8.964, 9.099, 9.227], [4.711, 6.476, 7.578], [2.506, 7.348, 2.447], [8.692, 7.408, 1.49], [4.927, 9.89, 9.603], [1.022, 0.548, 7.37], [3.572, 9.971, 7.116], [4.31, 7.04, 0.029], [6.108, 4.531, 6.58], [0.957, 4.121, 4.535], [9.631, 6.392, 9.289], [7.941, 2.864, 3.023], [2.063, 3.798, 6.856], [7.498, 6.691, 7.307], [8.8, 1.643, 8.551], [0.817, 0.89, 0.049], [3.066, 5.118, 9.222], [4.408, 1.486, 2.799], [5.059, 4.98, 2.128], [5.354, 6.837, 4.597], [5.066, 9.475, 4.32], [3.306, 1.11, 5.005]], "Si": [[6.189, 5.763, 7.59], [3.595, 6.598, 8.787], [4.715, 0.874, 4.242], [8.601, 7.193, 3.112], [1.845, 8.693, 1.836], [2.226, 4.625, 5.437], [7.095, 1.547, 5.919]], "Y": [[9.385, 0.746, 3.348], [9.597, 4.378, 2.9], [2.928, 5.457, 1.47], [2.219, 9.869, 8.948], [10.123, 2.431, 6.91], [3.941, 8.006, 6.005], [7.257, 3.18, 8.414], [6.55, 5.951, 1.03], [5.727, 4.698, 4.264], [2.275, 2.396, 3.546], [8.122, 8.893, 7.046], [4.434, 1.731, 0.635]]}}, "run_times": ["a learned potential's quench at 7 K/ps in LAMMPS, 4 melts to a run, 4 runs (400 atoms): 2,540 to 4,407 s each on 4 vCPUs (AMD EPYC, Intel Xeon).", "a learned potential's quench of 6 small cells in LAMMPS (81 atoms): 228 s on 4 vCPUs (AMD EPYC).", "r²SCAN relaxation, 6 runs (81 atoms): 26 to 80 s each on 16 vCPUs (AMD EPYC, Intel Xeon).", "r²SCAN single point, 6 runs (81 atoms): 8 to 11 s each on 16 vCPUs (AMD EPYC, Intel Xeon).", "HSE06 single point, 6 runs (81 atoms): 16 to 37 s each on 16 vCPUs (AMD EPYC, Intel Xeon)."]}